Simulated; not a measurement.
{"formula": "Sc3CuSn3", "space_group": "C2/m", "property": "magnetic ground state among collinear orders", "method": {"name": "r²SCAN", "program": "dft", "known_error": "On metals with no moment on V to Ni or in an f shell in our tests, it told rightly whether a magnet has a net moment or is an antiferromagnet in 4 of 7, gave moments to 7 of 18 that have no magnetic order, and made weak magnets' moments several times too large. Its competing phases and elements may have used any of our builds. Put on one zero, their energies agreed within 0.13 meV per atom in nine of ten, but about one magnetic run in fifty ended in another state."}, "notes": ["The moments are spins alone, and a site's is that within a sphere whose radius is about 0.4 of its atom's shortest bond.", "A label such as Sc1 counts that element's sites, in the structure's order.", "The values with spin–orbit coupling rest on a further run, with no atom moved and the spins started along c. All the others leave it out.", "The polarisation is averaged over about 0.1 eV."], "caution": "Some of these results are doubtful; see the notes after them.", "structure": {"cell": {"a": 10.665, "b": 4.265, "c": 14.117, "beta": 108.45}, "sites": [["Sc", "4i", 0.0291, 0, 0.3843], ["Sc", "4i", 0.0932, 0, 0.9212], ["Sc", "4i", 0.2288, 0, 0.2301], ["Cu", "4i", 0.2744, 0, 0.6165], ["Sn", "4i", 0.3542, 0, 0.4514], ["Sn", "4i", 0.365, 0, 0.9237], ["Sn", "4i", 0.4907, 0, 0.7661]], "relaxed_in": "r²SCAN", "starting_structure": "a guess, made by putting other elements into a known structure and scaling its cell"}, "values": {"magnetic_order": "ferromagnetic", "kind_of_order_is_decided_in_this_method": false, "net_moment_μB_per_formula_unit": 0.24, "magnetisation_T": 0.018, "site_moments_μB": {"Sc1": 0.09, "Sc3": 0.05}, "spin_polarisation_at_fermi_level_percent": 20, "with_spin_orbit": {"net_spin_moment_μB_per_formula_unit": 0.24}, "without_it_on_the_same_k_points": {"net_spin_moment_μB_per_formula_unit": 0.24}, "list_of_orders": [{"order": "parallel spins", "energy_meV_per_magnetic_atom": 0}, {"order": "no moments", "energy_meV_per_magnetic_atom": 0.4}]}, "ground_state": {"method": "r²SCAN", "program": "dft", "energy_above_hull_meV_per_atom": 83}, "notes_on_the_results": {"notes": ["By their coarse meshes of k-points, the list's energies can be several meV off.", "The magnetic order is undecided, since the lowest states are too close to rank with confidence. The values are for one of them. DFT often gives a metal weak moments that the real one lacks, so this one's may not be real.", "This is the lowest state found from seven collinear starts. The list's distances and energies, per magnetic atom, are from rougher runs with fewer k-points, on the structure relaxed from parallel spins. With the full k-points, and relaxed only where that promised a gain, the best other state lies 0.9 meV per magnetic atom higher. The atoms that count as magnetic here are 2/3 of the Sc."]}}